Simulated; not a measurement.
{"property": "nucleation of a metal on a surface: a small cluster, flat against heaped", "metal": "Ni", "atoms": 3, "substrate": "monolayer MoS₂", "series": ["Ni clusters on monolayer MoS₂, by the number of atoms", "Clusters of 3 atoms on monolayer MoS₂, by the metal", "Clusters of 3 Ni atoms, by the substrate"], "slab": "It's one free-standing layer. Its cell has 48 atoms.", "method": "Plane-wave PAW DFT, with a dipole correction, a 2×2 k-mesh and 0.03 eV of Gaussian smearing, from which the energies are extrapolated to none. r²SCAN+rVV10 (cutoff 510 eV) chose the structures. PBEsol (420 eV) and rev-vdW-DF2 (420 eV) relaxed those again wherever they give a value, with no wider search. Each of these has its own lattice constant. In the DFT code each final energy had a search for lower electronic states with collinear spins, which doesn't try every magnetic order. There is no spin–orbit, zero-point or thermal term, and no vibrations were calculated. The free atom is in each method's lowest state, which needn't be the real atom's.", "search": "The learned potentials PET-MAD-S v1.6.0 and PET-OMat-S v1.0.0 (with D3) and a third one relaxed 370 random, grown and altered starts, and any that split or came within 4.3 Å of its periodic image was dropped. r²SCAN+rVV10 at 450 eV on a 1×1 k-mesh shifted off Γ began to relax 18 of their low structures, and went on with 6, of which 2 had the full settings. A potential also chose some of the relaxations' steps, but every structure here ends on DFT's own forces (at most 0.06 eV/Å, or 0.08 in the other relaxed methods).", "definitions": "A cluster is heaped if an atom sits on top of others, or stands over 1.2 Å above one and clearly further from the slab, so an upright one counts. Any other is called flat, and can be tilted, puckered or even three-dimensional. Either may be a saddle. One under which a bond of the slab has parted counts apart, as reacted. Reactions, alloying and defects weren't searched for. But for their difference, the energies are of the lower of flat and heaped, and a positive binding is a gain.", "known_errors": "This method missed our own marks against measurements. In r²SCAN+rVV10, dimers' binding on metals had a median error of 47% (0.09 eV; always guessing the measured median gives 34%), too strong in 6 of 14, with the right sign in 10 of 11 changes over 0.1 eV. Lone atoms' binding, nearly all on metals, had a median error of 26% (0.53 eV; always guessing the measured median gives 15%), too strong in 21 of 26, with the right sign in 48 of 62 changes over 0.1 eV. Whether the flat cluster of six is the lower gave the observed wetting in 50 of 59 pairs, and wrongly said 'wets' in 9 and 'does not wet' in 0, while guessing that metals alone are wetted gets 50. No nitride, silica or passivated face was among these. A search of twice the effort from another seed, on 25 random pairs of this sort, ended over 0.1 eV lower for 8 of 129 structures and as much higher for 1 (by at most 1.2 eV, or 11% of that one's binding against free atoms). It found 6 forms that the first hadn't, and missed 3. With a denser mesh (and a metal one layer thicker) or a wider sheet, the binding per atom of 12 clusters of four against free atoms moved by at most 0.09 eV (2%). Heaped less flat moved by at most 0.11 eV (10% of its mean size), but for one case whose new search missed the lowest heap, by 2.0 eV.", "doubts": ["Some of these results are doubtful; see the notes after them."], "energies_eV": {"heaped less flat, for the whole cluster (positive if flat is lower)": {"r²SCAN+rVV10": 1.13, "PBEsol": 1.67, "rev-vdW-DF2": 1.27}, "binding per atom, against lone adatoms": {"r²SCAN+rVV10": 0.09, "PBEsol": 0.1, "rev-vdW-DF2": 0.09}, "binding of the last atom, against a lone adatom": {"r²SCAN+rVV10": 0.2, "PBEsol": 0.23, "rev-vdW-DF2": 0.19}, "energy per atom over the bulk metal": {"r²SCAN+rVV10": 1.49, "PBEsol": 1.32, "rev-vdW-DF2": 1.37}, "binding per atom, against free atoms": {"r²SCAN+rVV10": 3.36, "PBEsol": 4.14, "rev-vdW-DF2": 3.51}}, "agreement_on_the_sign": {"heaped less flat, for the whole cluster (positive if flat is lower)": "all 3 methods agree", "binding per atom, against lone adatoms": "all 3 methods agree"}, "structures_in_r²SCAN+rVV10": {"surface_cell_ang": [[12.69, 0.0], [6.34, 10.99]], "flat": {"shape": "planar", "raised_atoms": 0, "distances_between_neighbours_ang": [3.01, 3.01, 3.01], "each_atom's_nearest_in_the_slab_ang": ["S 2.08, S 2.08, S 2.17", "S 2.08, S 2.08, S 2.17", "S 2.08, S 2.08, S 2.17"], "heights_over_the_clean_slab's_highest_atom_but_H_ang": [1.01, 1.01, 1.01], "largest_move_of_a_slab_atom_but_H_ang": 0.09, "bader_charge_e": 1.08, "atoms'_Hirshfeld_moments_muB": [0.0, 0.0, 0.0], "moment_of_the_cell_muB": 0.0, "highest_filled_and_lowest_empty_level_on_the_mesh_from_the_vacuum_eV": [-5.23, -3.85], "binding_within_the_cluster_lifted_off_and_frozen_eV": 2.62, "binding_of_that_frozen_cluster_to_the_slab_eV": 7.46, "distance_to_its_periodic_image_ang": 9.7, "atoms_from_its_middle_ang": ["Ni -1.50 0.87 0.00", "Ni 1.50 0.87 0.00", "Ni 0.00 -1.74 0.00"], "nearest_slab_atoms_ang": ["S 0.00 1.91 -0.98", "S 1.66 -0.96 -0.98", "S -1.66 -0.96 -0.98", "S 0.00 -3.69 -0.94", "S 3.19 1.84 -0.94", "S -3.19 1.84 -0.94", "Mo -1.60 0.92 -2.60", "Mo 0.00 -1.85 -2.60", "Mo 1.60 0.92 -2.60"]}, "heaped": {"shape": "planar", "raised_atoms": 1, "distances_between_neighbours_ang": [2.34, 2.34, 2.91], "each_atom's_nearest_in_the_slab_ang": ["S 2.09, S 2.14, S 2.20", "S 2.09, S 2.14, S 2.20", "S 3.19, S 3.59, S 3.59"], "heights_over_the_clean_slab's_highest_atom_but_H_ang": [1.06, 1.06, 2.86], "largest_move_of_a_slab_atom_but_H_ang": 0.1, "bader_charge_e": 0.7, "atoms'_Hirshfeld_moments_muB": [0.3, 0.3, 1.4], "moment_of_the_cell_muB": 2.0, "highest_filled_and_lowest_empty_level_on_the_mesh_from_the_vacuum_eV": [-4.8, -4.21], "binding_within_the_cluster_lifted_off_and_frozen_eV": 3.95, "binding_of_that_frozen_cluster_to_the_slab_eV": 5.0, "distance_to_its_periodic_image_ang": 9.8, "atoms_from_its_middle_ang": ["Ni -1.46 0.12 -0.60", "Ni 1.46 0.12 -0.60", "Ni 0.00 -0.23 1.20"], "nearest_slab_atoms_ang": ["S 0.00 1.15 -1.68", "S -1.59 -1.76 -1.63", "S 1.59 -1.76 -1.63", "S 3.19 1.06 -1.58", "S -3.19 1.06 -1.58", "Mo -1.59 0.13 -3.23", "Mo 1.59 0.13 -3.23"]}}, "lone_adatom": {"binding_against_the_free_atom_eV": {"r²SCAN+rVV10": 3.27, "PBEsol": 4.04, "rev-vdW-DF2": 3.42}, "in_r²SCAN+rVV10": {"each_atom's_nearest_in_the_slab_ang": ["S 2.10, S 2.10, S 2.10"], "heights_over_the_clean_slab's_highest_atom_but_H_ang": [0.96], "largest_move_of_a_slab_atom_but_H_ang": 0.08, "bader_charge_e": 0.41, "atoms'_Hirshfeld_moments_muB": [0.0], "moment_of_the_cell_muB": 0.0, "highest_filled_and_lowest_empty_level_on_the_mesh_from_the_vacuum_eV": [-5.65, -3.93]}}, "free_atom's_unpaired_electrons": {"r²SCAN+rVV10": 2.0, "PBEsol": 2.0, "rev-vdW-DF2": 2.0, "HSE06+D3(BJ)": 2.0}, "bulk_metal_cohesive_energy_eV": {"r²SCAN+rVV10": 4.85, "PBEsol": 5.46, "rev-vdW-DF2": 4.88}, "clean_slab_in_r²SCAN+rVV10": {"band_edges_from_the_vacuum_on_a_3x3_mesh_through_Gamma_eV": [-6.16, -4.39]}, "other_runs": "Those of the lone adatom, the clean slab and the other references are in this pair's record of two atoms, and each smaller cluster's in its own.", "notes_on_the_results": {"doubts": ["The program questioned the state or energy of the lone adatom in HSE06+D3(BJ) (dispersion_reference_change), the flat cluster of 2 in HSE06+D3(BJ) (dispersion_reference_change) and the free atom in rev-vdW-DF2 (unfinished_search)."]}, "run_times": ["relaxations with a learned potential, and not DFT, 4 runs (51 atoms): 1 to 14 s each on one shared H100.", "search for a cluster's structures on the learned potential PET-MAD-S v1.6.0 (51 atoms): 514 s on 8 vCPUs (AMD EPYC).", "search for a cluster's structures on the learned potential PET-OMat-S v1.0.0 (51 atoms): 223 s on 8 vCPUs (AMD EPYC).", "r²SCAN+rVV10 points of a first look at a cluster, in the DFT code, 9 runs (51 atoms): 64 to 348 s each on 8 vCPUs (AMD EPYC, Intel Xeon).", "r²SCAN+rVV10 points of a first look at a cluster (first steps chosen on PET-MAD-S v1.6.0, corrected to them), in the DFT code, 3 runs (51 atoms): 123 to 411 s each on 8 vCPUs (AMD EPYC, Intel Xeon).", "r²SCAN+rVV10 points of a first look at a cluster (first steps chosen on PET-OMat-S v1.0.0, corrected to them), in the DFT code, 6 runs (51 atoms): 65 to 335 s each on 8 vCPUs (AMD EPYC, Intel Xeon).", "r²SCAN+rVV10 points that relax a cluster (first steps chosen on PET-MAD-S v1.6.0, corrected to them), in the DFT code (51 atoms): 46 s on 8 vCPUs (Intel Xeon).", "r²SCAN+rVV10 points that relax a cluster (first steps chosen on PET-OMat-S v1.0.0, corrected to them), in the DFT code, 3 runs (51 atoms): 21 to 665 s each on 8 vCPUs (AMD EPYC).", "r²SCAN+rVV10 points that relax a cluster, in the DFT code, 2 runs (51 atoms): 81 to 255 s each on 8 vCPUs (AMD EPYC).", "r²SCAN+rVV10 points that relax a cluster, with the search for lower states, in the DFT code, 2 runs (51 atoms): 317 to 717 s each on 16 vCPUs (Intel Xeon).", "PBEsol points that relax a cluster, with the search for lower states, in the DFT code, 2 runs (51 atoms): 110 to 127 s each on 16 vCPUs (Intel Xeon).", "rev-vdW-DF2 points that relax a cluster, with the search for lower states, in the DFT code, 2 runs (51 atoms): 57 to 149 s each on 16 vCPUs (AMD EPYC).", "r²SCAN+rVV10 single points of a cluster lifted off its slab, with the search for lower states, in the DFT code, 2 runs (3 atoms): 146 to 366 s each on 8 vCPUs (AMD EPYC)."]}